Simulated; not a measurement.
{"series": "Adsorption of Ti(OiPr)4 on bixbyite In₂O₃(111)", "what_changes": "how the surface is ended", "about": "These values are gathered from the members' own records, and the series may have further members that aren't given here. A pair of members is compared in the methods that have both. The methods disagree on it if two put it in opposite orders, each by more than any stated margin, and it's otherwise too close to tell if one is within that margin. Signs are counted likewise. A percentage is null where the mean size is within the margin. Agreement between methods doesn't show that they're right.", "quantities": [{"quantity": "adsorption energy, in eV", "methods_and_checks": ["Plane-wave PAW DFT, with one adsorbate in a periodic slab's cell. A learned potential proposed the poses, r²SCAN+rVV10 relaxed the best, and the other functionals took its lowest structure, which they relaxed again on metals and left as it was elsewhere, so another form may be lower in them. Each value is for the lowest structure found in which the adsorbate stays whole, counted from the clean slab and the free adsorbate, and is negative for binding. A member that reacted in every start, or in effect in its lowest structure, is missing. Reactions weren't searched for and no barrier was calculated, so a member with no remark on a lower product may be only metastable too. Members can also differ in their cell, as each one's coverage shows, and unlike surfaces in their slab's thickness and in how fully they're ended."], "members": [{"member": "bare bixbyite In₂O₃(111)", "note": "0.6 per nm²; Ti bonded to the surface's O at 2.02 Å; its class is unchecked against measurements", "r²SCAN+rVV10": -3.18, "rev-vdW-DF2": -2.41, "RPBE-D3": -2.12, "HSE06-D3": -3.18, "ωB97M-V": -3.26}, {"member": "fluorinated bixbyite In₂O₃(111), with 3.4 bridging F per nm²", "note": "0.6 per nm²; Ti bonded to the surface's O at 2.10 Å, with 1 In–F bond of the slab opened; its class is unchecked against measurements", "r²SCAN+rVV10": -2.92, "rev-vdW-DF2": -2.23, "RPBE-D3": -1.91, "HSE06-D3": -2.85, "ωB97M-V": -2.97}, {"member": "hydroxylated bixbyite In₂O₃(111), with 3.4 bridging OH per nm²", "note": "0.6 per nm²; Ti bonded to the surface's O at 2.00 Å; its class is unchecked against measurements", "r²SCAN+rVV10": -2.56, "rev-vdW-DF2": -1.81, "RPBE-D3": -1.62, "HSE06-D3": -2.49, "ωB97M-V": -2.62}], "agreement": {"margin": 0.05, "all methods": {"on_each_member's_sign": {"agree": 3, "disagree": 0}, "on_each_pair's_order": {"agree": 3, "disagree": 0}}, "rev-vdW-DF2 against r²SCAN+rVV10": {"on_each_member's_sign": {"agree": 3, "disagree": 0}, "on_each_pair's_order": {"agree": 3, "disagree": 0}, "mean_difference": 0.737, "mean_absolute_difference_as_percent_of_the_mean_size": 25.5, "mean_absolute_difference_in_changes_between_members_as_percent_of_their_mean_size": 12.9}, "RPBE-D3 against r²SCAN+rVV10": {"on_each_member's_sign": {"agree": 3, "disagree": 0}, "on_each_pair's_order": {"agree": 3, "disagree": 0}, "mean_difference": 1.0, "mean_absolute_difference_as_percent_of_the_mean_size": 34.8, "mean_absolute_difference_in_changes_between_members_as_percent_of_their_mean_size": 19.4}, "HSE06-D3 against r²SCAN+rVV10": {"on_each_member's_sign": {"agree": 3, "disagree": 0}, "on_each_pair's_order": {"agree": 3, "disagree": 0}, "mean_difference": 0.0467, "mean_absolute_difference_as_percent_of_the_mean_size": 1.6, "mean_absolute_difference_in_changes_between_members_as_percent_of_their_mean_size": 11.3}, "ωB97M-V against r²SCAN+rVV10": {"on_each_member's_sign": {"agree": 3, "disagree": 0}, "on_each_pair's_order": {"agree": 3, "disagree": 0}, "mean_difference": -0.0633, "mean_absolute_difference_as_percent_of_the_mean_size": 2.2, "mean_absolute_difference_in_changes_between_members_as_percent_of_their_mean_size": 4.8}}}]}